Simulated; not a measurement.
{"formula": "TiFe4Al8", "space_group": "I4/mmm", "property": "Bader charges", "method": {"name": "r²SCAN, with Bader's analysis of the density", "program": "our DFT code", "known_error": "In our tests on over 100 crystals, our DFT code's and VASP's mean charges of an element differed by 0.01 e in the median, and by about 0.3 e at most, in perchlorates, where our DFT code's match a calculation with all the electrons."}, "notes": ["Sites are numbered by element in the order of the structure's list, and are given only where an element's atoms differ by 0.05 e or more.", "A Bader charge is not an oxidation state: in a salt it's usually smaller, and in an alloy it also counts how the atoms share the space.", "Our own script averages the atoms' charges, and gives any maximum of the density on a bond between two like atoms of a non-metal or metalloid to those atoms.", "Electrons between the atoms, as in an electride, count as an atom's unless the density has a maximum there.", "The remaining notes are on the crystal's structure and ground state.", "r²SCAN can give a metal moments that are too large, or that the real one lacks, and can choose the wrong order."], "values": {"mean_charges_e": {"Ti": 1.25, "Fe": -2.6, "Al": 1.14}, "charges_of_unlike_sites_e": {"Al1": 0.91, "Al2": 1.38}, "mean_basin_volumes_Å3": {"Ti": 12.3, "Fe": 22.3, "Al": 9.8}}, "structure": {"cell": {"a": 8.538, "c": 4.941}, "sites": [["Ti", "2a", 0, 0, 0], ["Fe", "8f", 0.25, 0.25, 0.25], ["Al", "8i", 0.3337, 0, 0], ["Al", "8j", 0.2845, 0.5, 0]], "relaxed_in": "r²SCAN", "starting_structure": "a guess, made by putting other elements into another crystal's structure, and relaxing or resizing it with learned potentials"}, "ground_state": {"method": "r²SCAN", "program": "our DFT code", "energy_above_hull_meV_per_atom": 0, "magnetic_order": "ferrimagnetic"}, "run_times": {"this_property": ["Our DFT code, r²SCAN single point with Bader charges (13 atoms, 500 k-points, spin-polarised): 35 s on 16 vCPUs (AMD EPYC)."]}}